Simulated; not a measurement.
{"material": "Fm-3m LaN(100) on R-3m KSmS₂(10-14)", "family": "junctions of semiconductors and insulators", "design": {"substrate": "KSmS2", "film": "LaN", "fit": 1}, "method": "One abrupt interface between two stoichiometric slabs in vacuum, at 0 K, with the film strained to the substrate. Indices are on the axes of each space group's standard setting. Each crystal was relaxed beforehand in r²SCAN+rVV10 in VASP. The learned potential PET-MAD ranked its faces and endings, and with D3 chose the arrangement, and but for magnetic metals and some other magnets set the film's thinning and inner displacements and each slab's far face, which DFT holds as they are. r²SCAN+rVV10 in our DFT code (PAW, 480 eV, dipole correction) relaxed up to 6 Å on each side of the interface, and the same atoms of each slab alone, for up to three pairs of endings. The values are those of the pair with the highest work of separation less the cost of its two cuts, which is the potential's less what the bare slabs gain in DFT. Band edges are those of the unstrained bulk crystals in HSE06, plus any spin–orbit shift from r²SCAN in VASP, lined up by the atoms' potentials in each slab's middle, and followed to the interface along any field there.", "check_against_measurements": {"summary": "The valence offsets were compared with published measurements on 103 pairs, whatever face was measured, and the conduction offsets on 40, many of them derived from measured gaps. They were 0.91 and 0.93 eV off (root mean square). Half of the valence offsets were within 0.38 eV, but 19 missed by over 1 eV, and the worst by 3.9 eV. Sorted afterwards, those with a face that is said to be made neutral by a partly filled plane, or with a warning of a field, did no better than predicting no change, and those with a gap of over 6 eV were about 1.2 eV off. The work and the dipole are unchecked. About a fifth of the library was added after this comparison: most of its magnets, ordered alloys and semimetals, every crystal of over 24 atoms, and those with Pr, Nd or a noble gas.", "properties": {"valence offset": {"bar": "missed, with a mean error in a change of 0.92 eV, against a bar of 0.35 and 1.76 for predicting no change", "least_change_taken_as_resolved": "0.95 eV"}, "conduction offset": {"bar": "missed, with a mean error in a change of 0.70 eV, against a bar of 0.35 and 1.42 for predicting no change", "least_change_taken_as_resolved": "0.95 eV"}}}, "known_limit": "Where our DFT code holds a lanthanide's 4f shell in the core, it uses pslibrary's PAW files with an added f projector. That projector was set by agreement with VASP, so a repeat in VASP isn't wholly independent. Our DFT code often warns that a k-mesh, which is shifted off Γ, lacks the crystal's symmetry. For 107 bulk crystals with that warning, the HSE06 gaps were within 0.1 eV of VASP's. Its effect on the slabs is untested.", "warnings": ["The 4f electrons of Sm are held in the core, as for a trivalent atom, by pslibrary's PAW files with an added f projector that was set by agreement with VASP.", "Nothing tests how far the two crystals would react in time, or whether this interface could be grown. Other faces, endings or oxygen contents can give very different values."], "substrate": {"formula": "KSmS2", "space_group": "R-3m", "lattice_lengths_A": [4.114, 4.114, 21.859], "face": "(10-14)", "cells_in_the_ending": 1, "outer_planes_before_relaxing": "KSmS, S at 0.3 Å, KSmS at 3.1 Å", "on_the_relaxed_bare_face": "each element's outermost atom lies at a depth of 0.0 Å for S, 0.0 Å for K and 0.3 Å for Sm", "hse06_gap_eV": 3.09, "r2scan_rvv10_gap_without_spin_orbit_coupling_eV": 2.55, "spin_orbit_coupling_included": true, "bare_ionisation_energy_eV": 5.37, "bare_electron_affinity_eV": 2.28}, "film": {"formula": "LaN", "space_group": "Fm-3m", "lattice_lengths_A": [5.29, 5.29, 5.29], "face": "(100)", "cells_in_the_ending": 1, "outer_planes_before_relaxing": "LaN, LaN at 2.6 Å", "on_the_relaxed_bare_face": "each element's outermost atom lies at a depth of 0.0 Å for La and 0.1 Å for N", "note": "The lattice lengths are the unstrained crystal's, and the bare levels the strained film's.", "hse06_gap_eV": 0.64, "r2scan_rvv10_gap_without_spin_orbit_coupling_eV": 0.13, "spin_orbit_coupling_included": true, "bare_ionisation_energy_eV": 3.45, "bare_electron_affinity_eV": 2.8}, "fit": "5 cells of LaN(100) on 2 of KSmS₂(10-14), with [031] along [1-210], in 71.6 Å² and 146 atoms; the film is strained by +4.0% and −1.6% in the plane and −0.4% along its normal", "values": {"valence_offset_eV": 0.77, "conduction_offset_eV": -1.68, "work_of_separation_J_per_m2": 0.64, "shortest_distance_across_A": 2.44, "interface_dipole_eV": -1.16, "alignment": "straddling (type I), with the lower conduction edge in LaN and the higher valence edge in LaN"}, "standard_errors": {}, "definitions": {"valence_offset_eV": "The film's valence edge less the substrate's.", "conduction_offset_eV": "The film's conduction edge less the substrate's.", "work_of_separation_J_per_m2": "The energy to part the interface into two relaxed slabs, with the film still strained.", "shortest_distance_across_A": "The shortest distance between an atom of the substrate and one of the film.", "interface_dipole_eV": "How far joining raises the film's levels against the substrate's, from where a common vacuum level puts them."}, "search": ["the learned potential PET-MAD, with D3's dispersion, relaxed 32 placings, and has a work of separation of 0.79 J/m² for this one", "KSmS₂ ends, before relaxing and in one cell of its face, in KSmS, S at 0.3 Å, KSmS at 3.1 Å", "LaN ends, before relaxing and in one cell of its face, in LaN, LaN at 2.6 Å", "the potential has no spin, and was given Y in place of Sm"], "other_endings": [], "bonding": "shortest distance across 2.44 Å (N–Sm, the film's atom first); contacts within 1.17 times their covalent radii and 0.7 Å of both atoms' shortest: N–Sm 2.8 per nm² at 2.44–2.48 Å, La–S 7.0 per nm² at 2.95–3.42 Å, La–K 2.8 per nm² at 3.35–3.38 Å", "structure": {"cell_A": [[8.229, 0.0, 0.0], [0.0, 8.698, 0.0], [0.0, 0.0, 56.0]], "symbols": "S K Sm S S K Sm S S K Sm S S K Sm S S K Sm S S K Sm S S K Sm S S K Sm S S K Sm S S K Sm S S K Sm S S K Sm S S K Sm S S K Sm S La N La N La N La N La N La N La N La N La N La N La N La N La N La N La N La N La N La N La N La N La N La N La N La N La N La N La N La N La N La N La N La N La N La N La N La N La N La N La N La N La N La N La N La N La N", "substrate_atoms": 56, "positions_from_the_learned_potential_A": [[2.06, 8.33, 7.28], [0.0, 5.79, 7.31], [0.0, 1.36, 7.65], [2.06, 3.27, 7.63], [4.11, 1.49, 10.29], [2.06, 7.68, 10.36], [2.06, 3.39, 10.37], [8.23, 5.24, 10.55], [2.06, 3.34, 13.13], [0.0, 0.91, 13.3], [0.0, 5.26, 13.3], [2.06, 7.18, 13.46], [4.11, 5.29, 16.12], [2.06, 2.86, 16.28], [2.06, 7.21, 16.28], [0.0, 0.43, 16.45], [2.06, 7.24, 19.1], [0.0, 4.81, 19.27], [0.0, 0.46, 19.27], [2.06, 2.38, 19.43], [4.11, 0.47, 21.98], [2.06, 6.61, 22.23], [2.05, 2.39, 22.23], [8.22, 4.21, 22.4], [2.04, 2.35, 25.05], [8.13, 8.62, 24.91], [4.18, 4.02, 25.25], [2.02, 6.02, 25.43], [6.17, 8.33, 7.28], [4.12, 5.79, 7.31], [4.11, 1.36, 7.65], [6.17, 3.27, 7.63], [8.23, 1.49, 10.29], [6.17, 7.68, 10.36], [6.17, 3.39, 10.37], [4.11, 5.24, 10.55], [6.17, 3.34, 13.13], [4.11, 0.91, 13.3], [4.11, 5.26, 13.3], [6.17, 7.18, 13.46], [8.23, 5.29, 16.12], [6.17, 2.86, 16.28], [6.17, 7.21, 16.28], [4.11, 0.43, 16.45], [6.17, 7.24, 19.1], [4.11, 4.81, 19.27], [4.11, 0.46, 19.27], [6.17, 2.38, 19.43], [0.01, 0.47, 21.98], [6.16, 6.64, 22.1], [6.18, 2.37, 22.17], [4.12, 4.16, 22.39], [6.25, 2.27, 24.95], [4.03, 8.4, 24.87], [8.11, 4.46, 25.28], [6.03, 6.13, 25.08], [2.13, 4.16, 48.72], [1.31, 1.54, 48.63], [1.3, 1.55, 46.21], [2.12, 4.16, 46.3], [2.12, 4.16, 43.64], [1.3, 1.55, 43.64], [1.3, 1.55, 41.0], [2.12, 4.16, 41.0], [2.12, 4.16, 38.37], [1.3, 1.55, 38.37], [1.3, 1.55, 35.73], [2.12, 4.16, 35.73], [2.12, 4.16, 33.1], [1.3, 1.55, 33.1], [1.29, 1.57, 30.58], [2.12, 4.16, 30.48], [2.05, 4.03, 27.98], [1.19, 1.32, 28.21], [3.77, 0.68, 48.72], [2.95, 6.76, 48.63], [2.95, 6.77, 46.21], [3.77, 0.68, 46.3], [3.77, 0.68, 43.64], [2.95, 6.77, 43.64], [2.95, 6.77, 41.0], [3.77, 0.68, 41.0], [3.77, 0.68, 38.37], [2.95, 6.77, 38.37], [2.95, 6.77, 35.73], [3.77, 0.68, 35.73], [3.77, 0.68, 33.1], [2.95, 6.77, 33.1], [2.93, 6.7, 30.56], [3.81, 0.89, 30.52], [3.73, 0.7, 28.07], [3.17, 7.19, 28.27], [7.06, 2.42, 48.72], [6.24, 8.5, 48.63], [6.24, 8.51, 46.21], [7.06, 2.42, 46.3], [7.06, 2.42, 43.64], [6.24, 8.51, 43.64], [6.24, 8.51, 41.0], [7.06, 2.42, 41.0], [7.06, 2.42, 38.37], [6.24, 8.51, 38.37], [6.24, 8.51, 35.73], [7.06, 2.42, 35.73], [7.06, 2.42, 33.1], [6.24, 8.51, 33.1], [6.23, 8.47, 30.53], [7.03, 2.5, 30.49], [7.03, 2.28, 27.93], [6.34, 8.53, 28.14], [0.48, 7.64, 48.72], [7.89, 5.02, 48.63], [7.89, 5.03, 46.21], [0.48, 7.64, 46.3], [0.48, 7.64, 43.64], [7.88, 5.03, 43.64], [7.88, 5.03, 41.0], [0.48, 7.64, 41.0], [0.48, 7.64, 38.37], [7.88, 5.03, 38.37], [7.88, 5.03, 35.73], [0.48, 7.64, 35.73], [0.48, 7.64, 33.1], [7.88, 5.03, 33.1], [7.85, 4.99, 30.52], [0.47, 7.53, 30.48], [0.59, 7.69, 28.03], [7.92, 4.59, 27.64], [5.42, 5.9, 48.72], [4.6, 3.28, 48.63], [4.59, 3.29, 46.21], [5.42, 5.9, 46.3], [5.42, 5.9, 43.64], [4.59, 3.29, 43.64], [4.59, 3.29, 41.0], [5.42, 5.9, 41.0], [5.42, 5.9, 38.37], [4.59, 3.29, 38.37], [4.59, 3.29, 35.73], [5.42, 5.9, 35.73], [5.42, 5.9, 33.1], [4.59, 3.29, 33.1], [4.61, 3.31, 30.56], [5.47, 5.86, 30.52], [5.4, 6.02, 27.94], [4.43, 3.71, 27.58]], "relaxed_positions_A": [[2.06, 8.33, 7.28], [0.0, 5.79, 7.31], [0.0, 1.36, 7.65], [2.06, 3.27, 7.63], [4.11, 1.49, 10.29], [2.06, 7.68, 10.36], [2.06, 3.39, 10.37], [8.23, 5.24, 10.55], [2.06, 3.34, 13.13], [0.0, 0.91, 13.3], [0.0, 5.26, 13.3], [2.06, 7.18, 13.46], [4.11, 5.29, 16.12], [2.06, 2.86, 16.28], [2.06, 7.21, 16.28], [0.0, 0.43, 16.45], [2.06, 7.24, 19.1], [0.0, 4.81, 19.27], [0.0, 0.46, 19.27], [2.06, 2.38, 19.43], [4.11, 0.48, 22.07], [2.07, 6.69, 22.29], [2.05, 2.43, 22.29], [8.22, 4.31, 22.46], [2.02, 2.42, 25.2], [8.18, 8.7, 25.03], [4.18, 4.13, 25.38], [2.07, 6.18, 25.59], [6.17, 8.33, 7.28], [4.12, 5.79, 7.31], [4.11, 1.36, 7.65], [6.17, 3.27, 7.63], [8.23, 1.49, 10.29], [6.17, 7.68, 10.36], [6.17, 3.39, 10.37], [4.11, 5.24, 10.55], [6.17, 3.34, 13.13], [4.11, 0.91, 13.3], [4.11, 5.26, 13.3], [6.17, 7.18, 13.46], [8.23, 5.29, 16.12], [6.17, 2.86, 16.28], [6.17, 7.21, 16.28], [4.11, 0.43, 16.45], [6.17, 7.24, 19.1], [4.11, 4.81, 19.27], [4.11, 0.46, 19.27], [6.17, 2.38, 19.43], [0.01, 0.47, 22.07], [6.16, 6.7, 22.17], [6.19, 2.42, 22.24], [4.13, 4.26, 22.46], [6.25, 2.32, 25.1], [4.06, 8.55, 24.99], [8.13, 4.56, 25.4], [6.06, 6.29, 25.24], [2.11, 4.22, 48.99], [1.29, 1.61, 48.9], [1.28, 1.62, 46.48], [2.1, 4.22, 46.57], [2.1, 4.23, 43.91], [1.28, 1.62, 43.91], [1.28, 1.62, 41.27], [2.1, 4.23, 41.27], [2.1, 4.23, 38.64], [1.28, 1.62, 38.64], [1.28, 1.62, 36.0], [2.1, 4.23, 36.0], [2.1, 4.23, 33.37], [1.28, 1.62, 33.37], [1.26, 1.62, 30.78], [2.11, 4.25, 30.68], [2.05, 4.1, 28.16], [1.2, 1.41, 28.43], [3.75, 0.75, 48.99], [2.93, 6.83, 48.9], [2.93, 6.84, 46.48], [3.75, 0.75, 46.57], [3.75, 0.75, 43.91], [2.93, 6.84, 43.91], [2.93, 6.84, 41.27], [3.75, 0.75, 41.27], [3.75, 0.75, 38.64], [2.93, 6.84, 38.64], [2.93, 6.84, 36.0], [3.75, 0.75, 36.0], [3.75, 0.75, 33.37], [2.93, 6.84, 33.37], [2.9, 6.77, 30.76], [3.79, 0.99, 30.68], [3.7, 0.76, 28.23], [3.15, 7.26, 28.5], [7.04, 2.49, 48.99], [6.22, 8.56, 48.9], [6.22, 8.58, 46.48], [7.04, 2.48, 46.57], [7.04, 2.49, 43.91], [6.22, 8.58, 43.91], [6.22, 8.58, 41.27], [7.04, 2.49, 41.27], [7.04, 2.49, 38.64], [6.22, 8.58, 38.64], [6.22, 8.58, 36.0], [7.04, 2.49, 36.0], [7.04, 2.49, 33.37], [6.22, 8.58, 33.37], [6.2, 8.54, 30.74], [7.01, 2.6, 30.72], [7.0, 2.36, 28.09], [6.36, 8.62, 28.38], [0.46, 7.7, 48.99], [7.87, 5.09, 48.9], [7.87, 5.1, 46.48], [0.46, 7.7, 46.57], [0.46, 7.71, 43.91], [7.86, 5.1, 43.91], [7.86, 5.1, 41.27], [0.46, 7.71, 41.27], [0.46, 7.71, 38.64], [7.86, 5.1, 38.64], [7.86, 5.1, 36.0], [0.46, 7.71, 36.0], [0.46, 7.71, 33.37], [7.86, 5.1, 33.37], [7.82, 5.06, 30.69], [0.47, 7.62, 30.68], [0.55, 7.78, 28.19], [7.93, 4.68, 27.87], [5.4, 5.96, 48.99], [4.58, 3.35, 48.9], [4.57, 3.36, 46.48], [5.4, 5.96, 46.57], [5.39, 5.97, 43.91], [4.57, 3.36, 43.91], [4.57, 3.36, 41.27], [5.39, 5.97, 41.27], [5.39, 5.97, 38.64], [4.57, 3.36, 38.64], [4.57, 3.36, 36.0], [5.39, 5.97, 36.0], [5.39, 5.97, 33.37], [4.57, 3.36, 33.37], [4.59, 3.37, 30.74], [5.47, 5.94, 30.74], [5.38, 6.11, 28.1], [4.44, 3.82, 27.79]], "largest_force_eV_per_A": 0.078}, "run_times": ["structure search with the learned potential PET-MAD and D3 (146 atoms): 195 s on 16 vCPUs (AMD EPYC).", "r²SCAN+rVV10 potentials and edges of a bulk crystal in our DFT code, 2 runs (2 to 4 atoms): 3 to 5 s each on 16 vCPUs (AMD EPYC).", "HSE06 band edges of a bulk crystal in our DFT code (4 atoms): 26 s on 16 vCPUs (Intel Xeon).", "HSE06 band edges of a bulk crystal in our DFT code (2 atoms): 4 s on 16 vCPUs (AMD EPYC).", "r²SCAN+rVV10 relaxation of a slab in our DFT code, 3 runs (56 to 146 atoms): 103 to 1,521 s each on 16 vCPUs (Intel Xeon).", "r²SCAN+rVV10 single point of a slab in our DFT code, 3 runs (56 to 146 atoms): 57 to 513 s each on 16 vCPUs (Intel Xeon)."]}